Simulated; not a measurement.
{"series": "Single impacts of H on bare Si(100), with buckled dimers (p(2×2)), along the normal, aimed at a point 0.1 Å from the highest Si atom", "what_changes": "the impact's energy", "about": "These values are gathered from the members' own records, and the series may have further members that aren't given here. A pair of members is compared in the methods that have both. The methods disagree on it if two put it in opposite orders, each by more than any stated margin, and it's otherwise too close to tell if one is within that margin. Signs are counted likewise. A percentage is null where the mean size is within the margin. Agreement between methods doesn't show that they're right.", "quantities": [{"quantity": "the share of its energy that the projectile takes away, in %", "methods_and_checks": ["Each value is from one trajectory of a neutral atom into a slab at rest, by Born–Oppenheimer dynamics in VASP in the functional that is named. It hasn't been checked against measurements. The periodic cells are small, which can change what leaves and the damage. Such cells were tested against much larger ones with Ar, on a learned potential. Where either cell lost an atom off its top, both lost as many in about 70%. The counts of broken bonds differed by 28% of their mean. Bonds are judged by distance."], "members": [{"member": "5 eV", "note": "In r²SCAN: The H is reflected, and keeps 4.00 eV (79.9% of its energy). Nothing else leaves within 76 fs. No bond is left broken or new.", "r²SCAN": 79.9}, {"member": "25 eV", "note": "In r²SCAN: The H is reflected, and keeps 21.42 eV (85.7% of its energy). Nothing else leaves within 113 fs. Its own record lists a doubt.", "r²SCAN": 85.7, "PBEsol": 85.9, "RPBE": 85.8}]}, {"quantity": "the projectile's greatest depth beneath the host's highest atom, in Å", "methods_and_checks": ["Each value is from one trajectory of a neutral atom into a slab at rest, by Born–Oppenheimer dynamics in VASP in the functional that is named. It hasn't been checked against measurements."], "members": [{"member": "5 eV", "r²SCAN": -0.9}, {"member": "25 eV", "note": "Its own record lists a doubt.", "r²SCAN": -0.63, "PBEsol": -0.63, "RPBE": -0.64}]}, {"quantity": "the greatest kinetic energy of any of the slab's atoms, in eV", "methods_and_checks": ["Each value is from one trajectory of a neutral atom into a slab at rest, by Born–Oppenheimer dynamics in VASP in the functional that is named. It hasn't been checked against measurements."], "members": [{"member": "5 eV", "r²SCAN": 1.05}, {"member": "25 eV", "note": "Its own record lists a doubt.", "r²SCAN": 3.64, "PBEsol": 3.64, "RPBE": 3.65}]}, {"quantity": "the potential energy at the step with the greatest force on the projectile, in eV", "methods_and_checks": ["Single points in VASP on structures from one r²SCAN trajectory for each member, counted from the slab at rest and the projectile far away. All the methods share those structures, and what an impact leaves is partly chance, so their agreement doesn't make a jump between members a trend. No such energy has been checked against a measurement."], "members": [{"member": "5 eV", "r²SCAN": 4.74, "r²SCAN+rVV10": 4.73, "PBEsol": 4.84, "RPBE": 5.05}, {"member": "25 eV", "note": "Its own record lists a doubt.", "r²SCAN": 23.76, "r²SCAN+rVV10": 23.75, "PBEsol": 23.79, "RPBE": 24.07}], "agreement": {"margin": 0.2, "all methods": {"on_each_member's_sign": {"agree": 2, "disagree": 0}, "on_each_pair's_order": {"agree": 1, "disagree": 0}}, "r²SCAN+rVV10 against r²SCAN": {"on_each_member's_sign": {"agree": 2, "disagree": 0}, "on_each_pair's_order": {"agree": 1, "disagree": 0}, "mean_difference": -0.01, "mean_absolute_difference_as_percent_of_the_mean_size": 0.1, "mean_absolute_difference_in_changes_between_members_as_percent_of_their_mean_size": 0.0}, "PBEsol against r²SCAN": {"on_each_member's_sign": {"agree": 2, "disagree": 0}, "on_each_pair's_order": {"agree": 1, "disagree": 0}, "mean_difference": 0.065, "mean_absolute_difference_as_percent_of_the_mean_size": 0.5, "mean_absolute_difference_in_changes_between_members_as_percent_of_their_mean_size": 0.4}, "RPBE against r²SCAN": {"on_each_member's_sign": {"agree": 2, "disagree": 0}, "on_each_pair's_order": {"agree": 1, "disagree": 0}, "mean_difference": 0.31, "mean_absolute_difference_as_percent_of_the_mean_size": 2.2, "mean_absolute_difference_in_changes_between_members_as_percent_of_their_mean_size": 0.0}}}]}